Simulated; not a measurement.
{"series": "Selective deposition: each precursor on a layer of Hacac [acetylacetone (enol)] on amorphous Ta₂O₅ with 4.7 OH per nm²", "what_changes": "the precursor", "about": "These values are gathered from the members' own records, and the series may have further members that aren't given here. A pair of members is compared in the methods that have both. The methods disagree on it if two put it in opposite orders, each by more than any stated margin, and it's otherwise too close to tell if one is within that margin. Signs are counted likewise. A percentage is null where the mean size is within the margin. Agreement between methods doesn't show that they're right.", "quantities": [{"quantity": "the whole precursor's adsorption energy on the full layer, in eV", "methods_and_checks": ["Plane-wave PAW DFT on slabs in the DFT code. Learned potentials proposed the structures, r²SCAN+rVV10 converged them, and any other method is a single point on those. Energies have no zero-point terms. Each member has the fastest of its searched reactions, by transition-state theory at 250 °C and 10 Pa, so the sort can change along the series. A product can fall back until its by-product leaves, or until a further step uses it up, which is assumed to take a second. An H atom that splits off an arriving molecule on a metal is assumed not to return. The layer is one packing in a small periodic cell, on an ideal slab, and a missing molecule repeats in every cell. A real layer has a range of gaps, and boundaries and dirt, and can spread aside to make room. A co-reactant can also change it, as by hydrolysing a silane's remaining ligands. So these numbers don't say whether a real film grows. No barrier in a layer has been checked against a measurement. Forty cases on layers were searched again, from another seed and with twice the effort. In r²SCAN+rVV10, 76 bound states moved by 0.06 eV on average (5% of the binding), and three were lower by 0.2 to 0.9 eV. 126 reactions' tops moved by 0.15 eV (13% of their mean distance from the gas's level): 12 were lower by 0.2 to 1.3 eV, and 14 higher by 0.2 to 1.0. So the fastest rate at 250 °C moved over a hundredfold on 17 of 75 faces. Both searches share their potentials and their rules for sites, and can miss the same path. These are calculated steps on ideal slabs, and no forecast of whether or where a film grows, even where the methods agree. A rule that we built on such steps called 22 of 50 published cases of selective deposition rightly (44%), where always saying “no selectivity” gets 25."], "members": [{"member": "HfCl₄ [hafnium tetrachloride]", "r²SCAN+rVV10": -1.88, "rev-vdW-DF2": -1.51, "optB88-vdW": -1.79, "HSE06-D3(BJ)": -1.87, "ωB97M-V": -2.01}, {"member": "MoCl₅ [molybdenum pentachloride]", "r²SCAN+rVV10": -1.09, "rev-vdW-DF2": -0.86, "optB88-vdW": -1.17, "HSE06-D3(BJ)": -1.11}, {"member": "MoO₂Cl₂ [dichlorodioxomolybdenum]", "r²SCAN+rVV10": -1.02, "rev-vdW-DF2": -0.79, "optB88-vdW": -1.01, "HSE06-D3(BJ)": -1.13}, {"member": "Ru(EtCp)₂ [bis(ethylcyclopentadienyl)ruthenium]", "r²SCAN+rVV10": -0.91, "rev-vdW-DF2": -0.8, "optB88-vdW": -1.18, "HSE06-D3(BJ)": -0.95, "ωB97M-V": -1.08}, {"member": "Ru(tmm)(CO)₃ [tricarbonyl(trimethylenemethane)ruthenium]", "r²SCAN+rVV10": -0.72, "rev-vdW-DF2": -0.63, "optB88-vdW": -0.89, "HSE06-D3(BJ)": -0.74, "ωB97M-V": -0.77}]}, {"quantity": "the energy of the fastest reaction's top on the full layer, from the reactants, in eV", "methods_and_checks": ["Plane-wave PAW DFT on slabs in the DFT code. Learned potentials proposed the structures, r²SCAN+rVV10 converged them, and any other method is a single point on those. Energies have no zero-point terms. Each member has the fastest of its searched reactions, by transition-state theory at 250 °C and 10 Pa, so the sort can change along the series. A product can fall back until its by-product leaves, or until a further step uses it up, which is assumed to take a second. An H atom that splits off an arriving molecule on a metal is assumed not to return. The layer is one packing in a small periodic cell, on an ideal slab, and a missing molecule repeats in every cell. A real layer has a range of gaps, and boundaries and dirt, and can spread aside to make room. A co-reactant can also change it, as by hydrolysing a silane's remaining ligands. So these numbers don't say whether a real film grows. No barrier in a layer has been checked against a measurement. Forty cases on layers were searched again, from another seed and with twice the effort. In r²SCAN+rVV10, 76 bound states moved by 0.06 eV on average (5% of the binding), and three were lower by 0.2 to 0.9 eV. 126 reactions' tops moved by 0.15 eV (13% of their mean distance from the gas's level): 12 were lower by 0.2 to 1.3 eV, and 14 higher by 0.2 to 1.0. So the fastest rate at 250 °C moved over a hundredfold on 17 of 75 faces. Both searches share their potentials and their rules for sites, and can miss the same path. These are calculated steps on ideal slabs, and no forecast of whether or where a film grows, even where the methods agree. A rule that we built on such steps called 22 of 50 published cases of selective deposition rightly (44%), where always saying “no selectivity” gets 25."], "members": [{"member": "HfCl₄ [hafnium tetrachloride]", "note": "O–H* + HfCl₄ → O–HfCl₃* + HCl.", "r²SCAN+rVV10": -1.12, "rev-vdW-DF2": -0.85, "optB88-vdW": -1.11, "HSE06-D3(BJ)": -1.14, "ωB97M-V": -1.14}, {"member": "MoCl₅ [molybdenum pentachloride]", "note": "MoCl₅ → MoCl₄* + Cl*. Its top is a constrained structure, and no saddle. Its product has a MoOCl₄ with no bond to the face or the layer. Whether that would stay wasn't calculated. Somewhere on its path other bonds changed too, or an inhibitor was pushed up.", "r²SCAN+rVV10": -0.53, "rev-vdW-DF2": -0.29, "optB88-vdW": -0.55, "HSE06-D3(BJ)": -0.61}, {"member": "MoO₂Cl₂ [dichlorodioxomolybdenum]", "note": "O–H* + MoO₂Cl₂ → O–MoO₂Cl* + HCl.", "r²SCAN+rVV10": -0.2, "rev-vdW-DF2": 0.01, "optB88-vdW": -0.17, "HSE06-D3(BJ)": -0.28}, {"member": "Ru(EtCp)₂ [bis(ethylcyclopentadienyl)ruthenium]", "note": "O–H* + Ru(EtCp)₂ → O–Ru(EtCp)* + EtCpH. It rises to its products."}, {"member": "Ru(tmm)(CO)₃ [tricarbonyl(trimethylenemethane)ruthenium]", "note": "Ru(tmm)(CO)₃ → Ru(tmm)(CO)₂* + CO.", "r²SCAN+rVV10": 1.31, "rev-vdW-DF2": 1.38, "optB88-vdW": 1.03, "HSE06-D3(BJ)": 1.31, "ωB97M-V": 1.06}]}, {"quantity": "the whole precursor's adsorption energy on the layer with one molecule missing, in eV", "methods_and_checks": ["Plane-wave PAW DFT on slabs in the DFT code. Learned potentials proposed the structures, r²SCAN+rVV10 converged them, and any other method is a single point on those. Energies have no zero-point terms. Each member has the fastest of its searched reactions, by transition-state theory at 250 °C and 10 Pa, so the sort can change along the series. A product can fall back until its by-product leaves, or until a further step uses it up, which is assumed to take a second. An H atom that splits off an arriving molecule on a metal is assumed not to return. The layer is one packing in a small periodic cell, on an ideal slab, and a missing molecule repeats in every cell. A real layer has a range of gaps, and boundaries and dirt, and can spread aside to make room. A co-reactant can also change it, as by hydrolysing a silane's remaining ligands. So these numbers don't say whether a real film grows. No barrier in a layer has been checked against a measurement. Forty cases on layers were searched again, from another seed and with twice the effort. In r²SCAN+rVV10, 76 bound states moved by 0.06 eV on average (5% of the binding), and three were lower by 0.2 to 0.9 eV. 126 reactions' tops moved by 0.15 eV (13% of their mean distance from the gas's level): 12 were lower by 0.2 to 1.3 eV, and 14 higher by 0.2 to 1.0. So the fastest rate at 250 °C moved over a hundredfold on 17 of 75 faces. Both searches share their potentials and their rules for sites, and can miss the same path. These are calculated steps on ideal slabs, and no forecast of whether or where a film grows, even where the methods agree. A rule that we built on such steps called 22 of 50 published cases of selective deposition rightly (44%), where always saying “no selectivity” gets 25."], "members": [{"member": "HfCl₄ [hafnium tetrachloride]", "r²SCAN+rVV10": -2.58, "rev-vdW-DF2": -2.24, "optB88-vdW": -2.51, "HSE06-D3(BJ)": -2.72, "ωB97M-V": -2.71}, {"member": "MoCl₅ [molybdenum pentachloride]", "r²SCAN+rVV10": -1.43, "rev-vdW-DF2": -1.24, "optB88-vdW": -1.54, "HSE06-D3(BJ)": -1.55}, {"member": "MoO₂Cl₂ [dichlorodioxomolybdenum]", "r²SCAN+rVV10": -1.6, "rev-vdW-DF2": -1.33, "optB88-vdW": -1.56, "HSE06-D3(BJ)": -1.67, "ωB97M-V": -1.57}, {"member": "Ru(EtCp)₂ [bis(ethylcyclopentadienyl)ruthenium]", "r²SCAN+rVV10": -1.12, "rev-vdW-DF2": -0.97, "optB88-vdW": -1.37, "HSE06-D3(BJ)": -1.2}, {"member": "Ru(tmm)(CO)₃ [tricarbonyl(trimethylenemethane)ruthenium]", "r²SCAN+rVV10": -0.87, "rev-vdW-DF2": -0.78, "optB88-vdW": -1.08, "HSE06-D3(BJ)": -0.95, "ωB97M-V": -0.88}]}, {"quantity": "the energy of the fastest reaction's top on the layer with one molecule missing, from the reactants, in eV", "methods_and_checks": ["Plane-wave PAW DFT on slabs in the DFT code. Learned potentials proposed the structures, r²SCAN+rVV10 converged them, and any other method is a single point on those. Energies have no zero-point terms. Each member has the fastest of its searched reactions, by transition-state theory at 250 °C and 10 Pa, so the sort can change along the series. A product can fall back until its by-product leaves, or until a further step uses it up, which is assumed to take a second. An H atom that splits off an arriving molecule on a metal is assumed not to return. The layer is one packing in a small periodic cell, on an ideal slab, and a missing molecule repeats in every cell. A real layer has a range of gaps, and boundaries and dirt, and can spread aside to make room. A co-reactant can also change it, as by hydrolysing a silane's remaining ligands. So these numbers don't say whether a real film grows. No barrier in a layer has been checked against a measurement. Forty cases on layers were searched again, from another seed and with twice the effort. In r²SCAN+rVV10, 76 bound states moved by 0.06 eV on average (5% of the binding), and three were lower by 0.2 to 0.9 eV. 126 reactions' tops moved by 0.15 eV (13% of their mean distance from the gas's level): 12 were lower by 0.2 to 1.3 eV, and 14 higher by 0.2 to 1.0. So the fastest rate at 250 °C moved over a hundredfold on 17 of 75 faces. Both searches share their potentials and their rules for sites, and can miss the same path. These are calculated steps on ideal slabs, and no forecast of whether or where a film grows, even where the methods agree. A rule that we built on such steps called 22 of 50 published cases of selective deposition rightly (44%), where always saying “no selectivity” gets 25."], "members": [{"member": "HfCl₄ [hafnium tetrachloride]", "note": "O–H* + HfCl₄ → O–HfCl₃* + HCl. Its top is a constrained structure, and no saddle.", "r²SCAN+rVV10": -1.72, "rev-vdW-DF2": -1.52, "optB88-vdW": -1.78, "HSE06-D3(BJ)": -1.87, "ωB97M-V": -1.75}, {"member": "MoCl₅ [molybdenum pentachloride]", "note": "O–H* + MoCl₅ → O–MoCl₄* + HCl.", "r²SCAN+rVV10": -0.77, "rev-vdW-DF2": -0.62, "optB88-vdW": -0.89, "HSE06-D3(BJ)": -0.91}, {"member": "MoO₂Cl₂ [dichlorodioxomolybdenum]", "note": "O–H* + MoO₂Cl₂ → O–MoO₂Cl* + HCl.", "r²SCAN+rVV10": -1.02, "rev-vdW-DF2": -0.83, "optB88-vdW": -1.05, "HSE06-D3(BJ)": -1.12, "ωB97M-V": -0.89}, {"member": "Ru(EtCp)₂ [bis(ethylcyclopentadienyl)ruthenium]", "note": "O–H* + Ru(EtCp)₂ → O–Ru(EtCp)* + EtCpH.", "r²SCAN+rVV10": 1.25, "rev-vdW-DF2": 1.46, "optB88-vdW": 0.94, "HSE06-D3(BJ)": 1.39}, {"member": "Ru(tmm)(CO)₃ [tricarbonyl(trimethylenemethane)ruthenium]", "note": "Ru(tmm)(CO)₃ → Ru(tmm)(CO)₂* + CO.", "r²SCAN+rVV10": 0.79, "rev-vdW-DF2": 0.9, "optB88-vdW": 0.49, "HSE06-D3(BJ)": 0.71, "ωB97M-V": 0.58}]}]}